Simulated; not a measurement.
{"material": "Fd-3m LaRh₂(110) on I-42d AgInTe₂(110)", "family": "metals on semiconductors and insulators", "design": {"substrate": "AgInTe2", "film": "LaRh2", "fit": 1}, "method": "One abrupt interface between two stoichiometric slabs in vacuum, at 0 K, with the film strained to the substrate. Indices are on the axes of each space group's standard setting. Each crystal was relaxed beforehand in r²SCAN+rVV10 in VASP. The learned potential PET-MAD ranked its faces and endings, and with D3 chose the arrangement, and but for magnetic metals and some other magnets set the film's thinning and inner displacements and each slab's far face, which DFT holds as they are. r²SCAN+rVV10 in our DFT code (PAW, 480 eV, dipole correction) relaxed up to 6 Å on each side of the interface, and the same atoms of each slab alone, for up to three pairs of endings. The values are those of the pair with the highest work of separation less the cost of its two cuts, which is the potential's less what the bare slabs gain in DFT. Band edges are those of the unstrained bulk crystals in HSE06, plus any spin–orbit shift from r²SCAN in VASP, lined up by the atoms' potentials in each slab's middle, and followed to the interface along any field there.", "check_against_measurements": {"summary": "The barriers were compared with published measurements on 249 pairs, whatever face was measured and with a pair's two barriers related by its measured gap, and were 0.45 eV off for electrons and 0.53 for holes (root mean square), with the largest misses on wide gaps. Their differences between two substrates under one metal beat predicting none, though for electrons only narrowly without the gaps of over 5 eV, but those between two metals on one substrate didn't: they were 0.44 eV off against 0.38, though 70% of those measured at 0.2 eV or more had the right sign. The works were compared with those of 62 pairs, mostly from liquid drops on ceramics or glass and then raised by 28% (the median by which the solid metals' calculated surface energies exceed their liquids' measured surface tensions), and were 0.76 J/m² too high on average, most of all on nitrides, SiC and diamond, and their differences were worse than predicting none (1.04 against 0.54 J/m²). The dipole is unchecked. Where two metals' barriers were calculated to differ by 0.65 eV or more, the measured difference was typically a third of that, so a ranking of metals is the calculation's, and may not hold in real contacts. The 25 electron barriers that were calculated at 0.6 eV or less, with 1.5 eV or more for holes, were 0.5 eV too low on average. About a fifth of the library was added after this comparison: most of its magnets, ordered alloys and semimetals, every crystal of over 24 atoms, and those with Pr, Nd or a noble gas. Eleven electron barriers with those metals, seven of them Cr's, were then 0.77 eV off, or 0.43 without Cr on BN, which was 2.2 eV too low. Three more were stopped unfinished.", "properties": {"electron barrier": {"bar": "missed, with an error in a change of substrate of 0.63 eV, against a bar of 0.40 and 1.31 for predicting no change", "least_change_taken_as_resolved": "0.65 eV"}, "hole barrier": {"bar": "missed, with an error in a change of substrate of 0.80 eV, against a bar of 0.40 and 1.71 for predicting no change", "least_change_taken_as_resolved": "0.8 eV"}}, "failed": {"a barrier's change between two metals on one substrate": "an error of 0.44 eV, against a bar of 0.40 and 0.38 for predicting no change", "work of separation": "an error in a change of 1.04 J/m², against a bar of 0.45 and 0.54 for predicting no change"}}, "known_limit": "Against measurements of liquid metals on crystals with a gap, this method's works of separation did worse than predicting no change. They are those of ideal, clean faces, and can be many times the measured ones, above all on diamond, SiC and nitrides. Our DFT code often warns that a k-mesh, which is shifted off Γ, lacks the crystal's symmetry. For 107 bulk crystals with that warning, the HSE06 gaps were within 0.1 eV of VASP's. Its effect on the slabs is untested.", "warnings": ["Nothing tests how far the two crystals would react in time, or whether this interface could be grown. Other faces, endings or oxygen contents can give very different values."], "caution": "Some of these results are doubtful; see the notes after them.", "substrate": {"formula": "AgInTe2", "space_group": "I-42d", "lattice_lengths_A": [6.496, 6.496, 12.691], "face": "(110)", "cells_in_the_ending": 1, "outer_planes_before_relaxing": "AgInTe₂, AgInTe₂ at 2.3 Å", "on_the_relaxed_bare_face": "each element's outermost atom lies at a depth of 0.0 Å for Te, 1.1 Å for In and 1.2 Å for Ag", "hse06_gap_eV": 0.8, "r2scan_rvv10_gap_without_spin_orbit_coupling_eV": 0.55, "spin_orbit_coupling_included": true, "bare_ionisation_energy_eV": 5.23, "bare_electron_affinity_eV": 4.44}, "film": {"formula": "LaRh2", "space_group": "Fd-3m", "lattice_lengths_A": [7.628, 7.628, 7.628], "face": "(110)", "cells_in_the_ending": 1, "outer_planes_before_relaxing": "Rh₂, La₂Rh₂ at 1.3 Å, Rh₂ at 2.7 Å", "on_the_relaxed_bare_face": "each element's outermost atom lies at a depth of 0.0 Å for La and 0.3 Å for Rh", "note": "The lattice lengths are the unstrained crystal's, and the bare levels the strained film's.", "bare_work_function_eV": 3.64}, "fit": "3 cells of LaRh₂(110) on 2 of AgInTe₂(110), with [1-1-2] along [1-10], in 116.6 Å² and 170 atoms; the film is strained by −1.7% and −4.0% in the plane and +3.0% along its normal", "values": {"electron_barrier_eV": -0.03, "hole_barrier_eV": 0.83, "work_of_separation_J_per_m2": 2.01, "shortest_distance_across_A": 2.61, "interface_dipole_eV": -0.76}, "standard_errors": {"electron_barrier_eV": 0.2, "hole_barrier_eV": 0.2, "interface_dipole_eV": 0.2}, "definitions": {"electron_barrier_eV": "The substrate's conduction edge less the Fermi level.", "hole_barrier_eV": "The Fermi level less the substrate's valence edge.", "work_of_separation_J_per_m2": "The energy to part the interface into two relaxed slabs, with the film still strained.", "shortest_distance_across_A": "The shortest distance between an atom of the substrate and one of the film.", "interface_dipole_eV": "How far joining raises the film's levels against the substrate's, from where a common vacuum level puts them.", "standard_errors": "Rough allowances for tied endings, a field in a slab, charge in r²SCAN's bands or a semimetal's gap on the k-mesh. They aren't statistical, and leave out the method's own error."}, "search": ["the learned potential PET-MAD, with D3's dispersion, relaxed 64 placings of 3 pairs of endings, and has a work of separation of 2.05 J/m² for this one", "AgInTe₂ ends, before relaxing and in one cell of its face, in AgInTe₂, AgInTe₂ at 2.3 Å", "LaRh₂ ends, before relaxing and in one cell of its face, in Rh₂, La₂Rh₂ at 1.3 Å, Rh₂ at 2.7 Å"], "other_endings": ["in the same DFT with LaRh₂ ending in La₂Rh₂, Rh₂ at 1.3 Å, La₂Rh₂ at 2.7 Å, which ranks 0.20 J/m² behind: electron barrier 0.18 eV, hole barrier 0.62 eV, dipole −1.61 eV and work of separation 1.81 J/m², with a bare work function of 3.01 eV for LaRh₂ and Rh–In nearest across (its joined cell's furthest atom, of In, moved 3.70 Å; less sure, for charge in r²SCAN's own bands, a rearranged joined cell and the start of a reaction or of mixing)", "in the same DFT with LaRh₂ ending in Rh, La₂Rh₂ at 1.3 Å, Rh₂ at 2.7 Å (the cut goes through a plane of Rh₂, and leaves it partly filled, with Rh), which ranks 0.32 J/m² behind: electron barrier 0.02 eV, hole barrier 0.77 eV, dipole −0.80 eV and work of separation 1.67 J/m², with a bare work function of 3.66 eV for LaRh₂ and Rh–In nearest across (its joined cell's furthest atom, of In, moved 0.99 Å; less sure, for charge in r²SCAN's own bands)"], "bonding": "shortest distance across 2.61 Å (Rh–Te, the film's atom first); contacts within 1.17 times their covalent radii and 0.7 Å of both atoms' shortest: Rh–Te 8.6 per nm² at 2.61–2.90 Å, Rh–In 8.6 per nm² at 2.74–3.26 Å, Rh–Ag 2.6 per nm² at 2.77–2.83 Å, La–Ag 2.6 per nm² at 3.28–3.63 Å, La–Te 5.1 per nm² at 3.29–3.49 Å, La–In 1.7 per nm² at 3.32–3.36 Å", "structure": {"cell_A": [[5.388, 7.442, 0.0], [-10.28, 7.442, 0.0], [0.0, 0.0, 50.4]], "symbols": "Te Ag In Te Te Ag In Te Te Ag In Te Te Ag In Te Te Ag In Te Te Ag In Te Te Ag In Te Te Ag In Te Te Ag In Te Te Ag In Te Te Ag In Te Te Ag In Te Te Ag In Te Te Ag In Te Te Ag In Te Te Ag In Te Te Ag In Te Te Ag In Te Te Ag In Te Te Ag In Te La La Rh Rh Rh Rh La La Rh Rh Rh Rh La La Rh Rh Rh Rh La La Rh Rh Rh Rh La La Rh Rh Rh Rh La La Rh Rh Rh Rh La La Rh Rh Rh Rh La La Rh Rh Rh Rh La La Rh Rh Rh Rh La La Rh Rh Rh Rh La La Rh Rh Rh Rh La La Rh Rh Rh Rh La La Rh Rh Rh Rh La La Rh Rh Rh Rh La La Rh Rh Rh Rh", "substrate_atoms": 80, "positions_from_the_learned_potential_A": [[-6.42, 10.29, 8.07], [0.92, 7.6, 8.82], [-1.62, 4.16, 8.77], [-1.25, 6.55, 7.57], [2.86, 6.51, 10.41], [-4.61, 14.59, 10.09], [2.59, 3.72, 10.4], [0.02, 2.61, 10.4], [-1.17, 6.5, 12.63], [-1.22, 3.72, 12.65], [-6.36, 7.44, 12.65], [-6.29, 10.25, 12.67], [0.07, 2.81, 14.92], [2.69, 3.72, 14.94], [-10.28, 7.44, 14.94], [2.74, 6.5, 14.96], [-6.31, 10.22, 17.22], [-6.36, 7.44, 17.24], [-1.22, 3.72, 17.24], [-1.15, 6.53, 17.26], [2.77, 6.53, 19.52], [5.39, 7.44, 19.54], [2.69, 3.72, 19.54], [0.05, 2.77, 19.56], [-1.17, 6.5, 21.82], [-1.22, 3.72, 21.84], [-6.36, 7.44, 21.84], [-6.29, 10.25, 21.85], [0.07, 2.81, 24.11], [2.69, 3.72, 24.13], [5.39, 7.44, 24.13], [2.74, 6.5, 24.15], [-6.46, 10.25, 26.49], [-5.95, 7.53, 26.6], [-1.56, 3.6, 26.19], [-1.17, 6.41, 26.44], [2.98, 6.22, 28.71], [-9.82, 7.66, 28.55], [-7.07, 9.82, 29.31], [-0.44, 2.92, 28.71], [1.42, 10.29, 8.07], [-6.92, 7.6, 8.82], [-4.07, 11.6, 8.77], [-3.69, 13.99, 7.57], [-4.97, 6.51, 10.41], [-2.17, 7.15, 10.09], [0.14, 11.16, 10.4], [-2.43, 10.05, 10.4], [-3.62, 13.94, 12.63], [-3.67, 11.16, 12.65], [1.47, 7.44, 12.65], [-3.84, 2.81, 12.67], [-2.37, 10.25, 14.92], [0.25, 11.16, 14.94], [-2.45, 7.44, 14.94], [-5.09, 6.5, 14.96], [1.52, 10.22, 17.22], [1.47, 7.44, 17.24], [-3.67, 11.16, 17.24], [-8.98, 6.53, 17.26], [-5.07, 6.53, 19.52], [-2.45, 7.44, 19.54], [0.25, 11.16, 19.54], [-2.4, 10.22, 19.56], [-3.62, 13.94, 21.82], [-3.67, 11.16, 21.84], [1.47, 7.44, 21.84], [-3.84, 2.81, 21.85], [-2.37, 10.25, 24.11], [0.25, 11.16, 24.13], [-2.45, 7.44, 24.13], [-5.09, 6.5, 24.15], [1.25, 10.1, 26.49], [1.57, 7.32, 26.57], [-3.85, 11.2, 26.3], [-8.77, 6.53, 26.34], [-5.69, 5.99, 28.95], [-3.32, 7.22, 28.03], [-3.8, 3.01, 29.33], [-2.83, 9.91, 28.65], [-0.34, 6.52, 42.82], [-3.51, 8.18, 42.83], [-4.39, 3.67, 42.57], [1.37, 8.48, 42.62], [-0.65, 9.45, 41.33], [3.66, 8.22, 41.34], [-3.36, 2.96, 39.87], [0.97, 7.29, 39.88], [-1.96, 7.57, 40.01], [-2.85, 10.02, 40.02], [3.69, 8.23, 38.54], [-0.7, 9.46, 38.54], [-0.69, 6.67, 37.16], [-3.33, 8.53, 37.16], [-4.7, 3.88, 37.16], [1.5, 8.84, 37.16], [-0.66, 9.46, 35.77], [3.66, 8.22, 35.77], [-3.38, 2.84, 34.35], [0.74, 7.17, 33.91], [-2.06, 7.6, 34.44], [-2.8, 10.09, 34.39], [3.68, 8.24, 32.93], [-0.72, 9.42, 33.0], [-0.03, 6.97, 29.65], [-3.18, 8.2, 31.5], [-4.71, 3.85, 31.83], [1.5, 8.86, 31.61], [-0.76, 9.4, 30.25], [3.64, 8.47, 30.16], [-1.97, 11.48, 42.82], [-5.14, 13.14, 42.83], [-6.02, 8.63, 42.57], [-5.64, 6.0, 42.62], [-7.67, 6.97, 41.33], [-3.36, 5.74, 41.34], [-4.99, 7.92, 39.87], [-6.05, 4.81, 39.88], [-3.59, 12.53, 40.01], [-9.87, 7.54, 40.02], [-3.33, 5.75, 38.54], [-7.72, 6.98, 38.54], [-2.32, 11.63, 37.16], [-4.96, 13.49, 37.16], [-6.33, 8.84, 37.16], [-5.52, 6.36, 37.16], [-7.68, 6.98, 35.77], [-3.36, 5.74, 35.77], [-5.02, 7.93, 34.39], [-6.04, 4.81, 34.4], [-3.63, 12.57, 34.35], [-9.86, 7.58, 34.34], [-3.41, 5.74, 33.1], [-7.73, 6.95, 32.98], [-2.17, 11.68, 31.4], [-5.05, 13.31, 31.14], [-6.26, 8.83, 31.85], [-5.54, 6.34, 31.61], [-7.67, 7.23, 30.3], [-3.34, 5.59, 30.29], [-8.98, 9.0, 42.82], [-1.88, 3.22, 42.83], [2.62, 6.15, 42.57], [-7.27, 10.96, 42.62], [0.98, 4.49, 41.33], [-4.99, 10.7, 41.34], [3.66, 5.44, 39.87], [-7.68, 9.77, 39.88], [-0.33, 2.61, 40.01], [-1.22, 5.06, 40.02], [-4.96, 10.72, 38.54], [0.93, 4.5, 38.54], [0.94, 1.71, 37.16], [-1.7, 3.57, 37.16], [2.32, 6.36, 37.16], [-7.15, 11.32, 37.16], [0.97, 4.5, 35.77], [-4.99, 10.7, 35.77], [3.63, 5.52, 34.3], [-7.67, 9.79, 34.37], [-0.35, 2.64, 34.36], [-1.22, 5.08, 34.44], [-4.92, 10.71, 33.08], [1.02, 4.53, 32.93], [0.85, 1.7, 31.56], [-1.55, 4.04, 31.62], [2.44, 6.39, 31.39], [-7.04, 11.3, 31.68], [1.18, 4.42, 30.12], [-4.67, 10.54, 30.45]], "relaxed_positions_A": [[-6.42, 10.29, 8.07], [0.92, 7.6, 8.82], [-1.62, 4.16, 8.77], [-1.25, 6.55, 7.57], [2.86, 6.51, 10.41], [-4.61, 14.59, 10.09], [2.59, 3.72, 10.4], [0.02, 2.61, 10.4], [-1.17, 6.5, 12.63], [-1.22, 3.72, 12.65], [-6.36, 7.44, 12.65], [-6.29, 10.25, 12.67], [0.07, 2.81, 14.92], [2.69, 3.72, 14.94], [-10.28, 7.44, 14.94], [2.74, 6.5, 14.96], [-6.31, 10.22, 17.22], [-6.36, 7.44, 17.24], [-1.22, 3.72, 17.24], [-1.15, 6.53, 17.26], [2.77, 6.53, 19.52], [5.39, 7.44, 19.54], [2.69, 3.72, 19.54], [0.05, 2.77, 19.56], [-1.17, 6.5, 21.82], [-1.22, 3.72, 21.84], [-6.36, 7.44, 21.84], [-6.29, 10.25, 21.85], [0.07, 2.81, 24.11], [2.69, 3.72, 24.13], [5.39, 7.44, 24.13], [2.74, 6.5, 24.15], [-6.44, 10.33, 26.5], [-6.02, 7.59, 26.58], [-1.6, 3.58, 26.2], [-1.21, 6.4, 26.45], [2.98, 6.22, 28.78], [-9.74, 7.77, 28.56], [-7.03, 9.68, 29.28], [-0.49, 2.97, 28.74], [1.42, 10.29, 8.07], [-6.92, 7.6, 8.82], [-4.07, 11.6, 8.77], [-3.69, 13.99, 7.57], [-4.97, 6.51, 10.41], [-2.17, 7.15, 10.09], [0.14, 11.16, 10.4], [-2.43, 10.05, 10.4], [-3.62, 13.94, 12.63], [-3.67, 11.16, 12.65], [1.47, 7.44, 12.65], [-3.84, 2.81, 12.67], [-2.37, 10.25, 14.92], [0.25, 11.16, 14.94], [-2.45, 7.44, 14.94], [-5.09, 6.5, 14.96], [1.52, 10.22, 17.22], [1.47, 7.44, 17.24], [-3.67, 11.16, 17.24], [-8.98, 6.53, 17.26], [-5.07, 6.53, 19.52], [-2.45, 7.44, 19.54], [0.25, 11.16, 19.54], [-2.4, 10.22, 19.56], [-3.62, 13.94, 21.82], [-3.67, 11.16, 21.84], [1.47, 7.44, 21.84], [-3.84, 2.81, 21.85], [-2.37, 10.25, 24.11], [0.25, 11.16, 24.13], [-2.45, 7.44, 24.13], [-5.09, 6.5, 24.15], [1.2, 10.1, 26.51], [1.61, 7.35, 26.58], [-3.81, 11.2, 26.33], [-8.77, 6.56, 26.33], [-5.69, 5.98, 28.93], [-3.4, 7.28, 28.0], [-3.77, 2.96, 29.36], [-2.79, 9.94, 28.66], [-0.32, 6.5, 42.82], [-3.49, 8.17, 42.82], [-4.38, 3.65, 42.57], [1.39, 8.46, 42.61], [-0.63, 9.43, 41.32], [3.67, 8.2, 41.33], [-3.34, 2.95, 39.87], [0.98, 7.27, 39.87], [-1.95, 7.55, 40.01], [-2.83, 10.01, 40.01], [3.71, 8.22, 38.54], [-0.68, 9.44, 38.53], [-0.68, 6.65, 37.15], [-3.31, 8.51, 37.15], [-4.68, 3.86, 37.15], [1.51, 8.82, 37.15], [-0.65, 9.45, 35.76], [3.68, 8.2, 35.76], [-3.37, 2.85, 34.39], [0.8, 7.16, 34.03], [-2.05, 7.59, 34.41], [-2.81, 10.08, 34.34], [3.69, 8.19, 32.94], [-0.64, 9.39, 33.04], [-0.14, 6.91, 29.73], [-3.21, 8.24, 31.51], [-4.73, 3.82, 31.79], [1.54, 8.83, 31.63], [-0.73, 9.32, 30.28], [3.69, 8.46, 30.15], [-1.95, 11.46, 42.82], [-5.13, 13.13, 42.82], [-6.01, 8.61, 42.57], [-5.63, 5.98, 42.61], [-7.65, 6.95, 41.32], [-3.35, 5.72, 41.33], [-4.97, 7.91, 39.87], [-6.04, 4.79, 39.87], [-3.58, 12.51, 40.01], [-9.85, 7.53, 40.01], [-3.31, 5.74, 38.54], [-7.7, 6.96, 38.53], [-2.31, 11.61, 37.15], [-4.94, 13.47, 37.15], [-6.31, 8.82, 37.15], [-5.51, 6.34, 37.15], [-7.67, 6.96, 35.76], [-3.34, 5.72, 35.76], [-5.01, 7.92, 34.41], [-6.01, 4.78, 34.42], [-3.62, 12.55, 34.35], [-9.82, 7.57, 34.32], [-3.4, 5.71, 33.09], [-7.66, 6.93, 33.0], [-2.15, 11.66, 31.45], [-4.99, 13.33, 31.18], [-6.25, 8.82, 31.82], [-5.49, 6.32, 31.56], [-7.64, 7.17, 30.28], [-3.31, 5.56, 30.25], [-8.97, 8.98, 42.82], [-1.86, 3.21, 42.82], [2.64, 6.13, 42.57], [-7.26, 10.94, 42.61], [1.0, 4.47, 41.32], [-4.98, 10.68, 41.33], [3.68, 5.43, 39.87], [-7.67, 9.75, 39.87], [-0.31, 2.59, 40.01], [-1.2, 5.05, 40.01], [-4.94, 10.7, 38.54], [0.95, 4.48, 38.53], [0.96, 1.69, 37.15], [-1.68, 3.55, 37.15], [2.34, 6.34, 37.15], [-7.14, 11.3, 37.15], [0.98, 4.48, 35.76], [-4.97, 10.68, 35.76], [3.66, 5.5, 34.32], [-7.64, 9.79, 34.4], [-0.34, 2.62, 34.33], [-1.2, 5.09, 34.42], [-4.99, 10.7, 33.09], [1.07, 4.57, 32.96], [0.92, 1.74, 31.59], [-1.56, 3.9, 31.71], [2.49, 6.38, 31.4], [-7.04, 11.29, 31.57], [1.08, 4.51, 30.14], [-4.67, 10.55, 30.43]], "largest_force_eV_per_A": 0.047}, "notes_on_the_results": {"warnings": ["The Fermi level has reached r²SCAN's own conduction band, whose carriers hold it back, so the barriers are less sure. The edges are read just behind the relaxed atoms.", "A negative barrier's size isn't reliable, since the edges were corrected after the charge had settled, and the k-mesh misses the band's extremum. It means that there is little or no barrier, and that the other is about the gap.", "The joined cell has rearranged, moving an atom of In in AgInTe₂ by 1.7 Å and an atom of La in LaRh₂ by 2.0 Å, and another search could end elsewhere.", "The crystals have begun to react or mix, and the values include that. These atoms have lost at least half of their shortest bonds to their own crystal, and are bonded to the other: 1 In of AgInTe₂ (from Te to Rh).", "Alone, the slab of LaRh₂ has rearranged, moving an atom of La by 1.7 Å, much as in the joined cell. Its bare levels are that slab's, and the work is measured against it."]}, "run_times": ["structure search with the learned potential PET-MAD and D3 (170 atoms): 918 s on 16 vCPUs (AMD EPYC).", "r²SCAN+rVV10 potentials and edges of a bulk crystal in our DFT code (8 atoms): 6 s on 16 vCPUs (AMD EPYC).", "HSE06 band edges of a bulk crystal in our DFT code (8 atoms): 16 s on 16 vCPUs (AMD EPYC).", "r²SCAN+rVV10 relaxation of a slab in our DFT code, 7 runs (80 to 170 atoms): 120 to 1,433 s each on 16 vCPUs (AMD EPYC).", "r²SCAN+rVV10 single point of a slab in our DFT code, 3 runs (170 atoms): 471 to 722 s each on 60 vCPUs (AMD EPYC, Intel Xeon).", "r²SCAN+rVV10 single point of a slab in our DFT code, 4 runs (80 to 90 atoms): 135 to 314 s each on 16 vCPUs (AMD EPYC, Intel Xeon)."]}